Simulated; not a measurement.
{"formula": "RaMnPoO6", "space_group": "P312", "property": "magnetic ground state among collinear orders", "method": {"name": "r²SCAN", "program": "dft", "known_error": "On insulators without a U in our tests, it told rightly whether a magnet has a net moment or is an antiferromagnet in 124 of 135, missed measured ordered moments by 0.4 μB on average, and gave an order to 9 of 22 that really have none."}, "notes": ["The moments are spins alone, and a site's is that within a sphere whose radius is about 0.4 of its atom's shortest bond.", "The values with spin–orbit coupling rest on a further run, with no atom moved and the spins started along c. All the others leave it out.", "Nearly all the compounds of Po and Ra from which the hull is built are copies of like elements' compounds, so a missing competing phase is likelier than usual."], "caution": "Some of these results are doubtful; see the notes after them.", "values": {"magnetic_order": "antiferromagnetic", "kind_of_order_is_decided_in_this_method": true, "net_moment_μB_per_formula_unit": 0.0, "site_moments_μB": {"Mn": [2.46, -2.46]}, "with_spin_orbit": {"sizes_of_spin_moments_μB": {"Mn": 2.46}}, "without_it_on_the_same_k_points": {"sizes_of_spin_moments_μB": {"Mn": 2.46}}, "list_of_orders": [{"order": "the ground state's order (spins opposed in 2/3 of the Mn–Mn pairs at 5.27 Å and none at 5.99 Å)", "energy_meV_per_magnetic_atom": -9.0}, {"order": "spins opposed in 2/3 of the Mn–Mn pairs at 5.27 Å and all at 5.99 Å", "energy_meV_per_magnetic_atom": -8.9}, {"order": "spins opposed in none of the Mn–Mn pairs at 5.27 Å and all at 5.99 Å", "energy_meV_per_magnetic_atom": -0.2}, {"order": "parallel spins", "energy_meV_per_magnetic_atom": 0}]}, "structure": {"cell": {"a": 5.27, "c": 5.994}, "sites": [["Ra", "1a", 0, 0, 0], ["Mn", "1d", "1/3", "2/3", 0.5], ["Po", "1f", "2/3", "1/3", 0.5], ["O", "6l", 0.021, 0.3971, 0.6865]], "relaxed_in": "r²SCAN", "starting_structure": "a guess, made by putting other elements into another crystal's structure, with its cell estimated from like compounds, by learned potentials and a fit to DFT's volumes"}, "ground_state": {"method": "r²SCAN", "program": "dft", "energy_above_hull_meV_per_atom": 59}, "notes_on_the_results": {"notes": ["By their coarse meshes of k-points, the list's energies can be several meV off.", "Spins are opposed in 2/3 of the Mn–Mn pairs at 5.27 Å and in none at 5.99 Å. The spins form alternating (100) layers, 4.6 Å apart.", "This is the lowest state found from five collinear starts. The list's distances and energies, per Mn, are from rougher runs with fewer k-points, on the structure relaxed from parallel spins. With the full k-points, and relaxed only where that promised a gain, this state lies 8.7 meV per Mn below parallel spins. Relaxing this order promised next to no gain, so its structure is the one to which the parallel start relaxed. The list leaves out the state without moments, which lies at +2195.", "By our own fit to the orders' energies, the Mn–Mn pairs at 5.27 Å favour opposed spins, yet this order has 1/3 of them parallel. So a non-collinear order, which this search leaves out, is likely to be lower.", "Without a U, the gap in r²SCAN of a compound with moments on an open d shell can be several times too narrow."]}}